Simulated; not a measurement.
{"series": "Ordered monolayers: R = 11-aminoundecyl; bare monoclinic WO₃(001); 3.69 molecules per nm²", "what_changes": "the head", "about": "These values are gathered from the members' own records, and the series may have further members that aren't given here. A pair of members is compared in the methods that have both. The methods disagree on it if two put it in opposite orders, each by more than any stated margin, and it's otherwise too close to tell if one is within that margin. Signs are counted likewise. A percentage is null where the mean size is within the margin. Agreement between methods doesn't show that they're right.", "quantities": [{"quantity": "the energy of the equation, per molecule, in eV", "methods_and_checks": ["Plane-wave PAW DFT in VASP 6.6.1, at 0 K with no vibrations. rev-vdW-DF2 relaxed the structures, and r²SCAN+rVV10, optB88-vdW and BEEF-vdW are single points on those. These calculations missed our marks against measured monolayers, as their changes of work function are off by 69 to 87%, mostly too negative, and their energies are unchecked. A second, harder search of 55 random layers found a packing over 0.1 eV lower for 3 of them, by up to 0.3 eV (16%). It moved their changes of work function, which depend strongly on the packing, by about 0.14 eV (12%) on average, and by up to 1.6 eV."], "members": [{"member": "R–COOH → RCOO* + H*", "note": "Protons moved as it relaxed. In each cell the molecules have given none to the face, where by the equation they give 2. The values are of the relaxed structure.", "rev-vdW-DF2": -2.22, "r²SCAN+rVV10": -2.32, "optB88-vdW": -2.74, "BEEF-vdW": -1.68}, {"member": "R–PO(OH)₂ → RPO₃H* + H*", "note": "Protons moved as it relaxed. In each cell the molecules have given none to the face, where by the equation they give 2. The values are of the relaxed structure.", "rev-vdW-DF2": -2.8, "r²SCAN+rVV10": -2.98, "optB88-vdW": -3.36, "BEEF-vdW": -2.04}, {"member": "R–SH → RS* + H*", "note": "Protons moved as it relaxed. In each cell the molecules have given none to the face, where by the equation they give 2. The values are of the relaxed structure.", "rev-vdW-DF2": -1.86, "r²SCAN+rVV10": -1.92, "optB88-vdW": -2.34, "BEEF-vdW": -1.33}], "agreement": {"margin": 0.1, "all methods": {"on_each_member's_sign": {"agree": 3, "disagree": 0}, "on_each_pair's_order": {"agree": 3, "disagree": 0}}, "r²SCAN+rVV10 against rev-vdW-DF2": {"on_each_member's_sign": {"agree": 3, "disagree": 0}, "on_each_pair's_order": {"agree": 3, "disagree": 0}, "mean_difference": -0.113, "mean_absolute_difference_as_percent_of_the_mean_size": 4.9, "mean_absolute_difference_in_changes_between_members_as_percent_of_their_mean_size": 12.8}, "optB88-vdW against rev-vdW-DF2": {"on_each_member's_sign": {"agree": 3, "disagree": 0}, "on_each_pair's_order": {"agree": 3, "disagree": 0}, "mean_difference": -0.52, "mean_absolute_difference_as_percent_of_the_mean_size": 22.7, "mean_absolute_difference_in_changes_between_members_as_percent_of_their_mean_size": 8.5}, "BEEF-vdW against rev-vdW-DF2": {"on_each_member's_sign": {"agree": 3, "disagree": 0}, "on_each_pair's_order": {"agree": 3, "disagree": 0}, "mean_difference": 0.61, "mean_absolute_difference_as_percent_of_the_mean_size": 26.6, "mean_absolute_difference_in_changes_between_members_as_percent_of_their_mean_size": 24.5}}}, {"quantity": "the change of work function, in eV", "methods_and_checks": ["Plane-wave PAW DFT in VASP 6.6.1, at 0 K with no vibrations. rev-vdW-DF2 relaxed the structures, and r²SCAN+rVV10, optB88-vdW and BEEF-vdW are single points on those. These calculations missed our marks against measured monolayers, as their changes of work function are off by 69 to 87%, mostly too negative, and their energies are unchecked. A second, harder search of 55 random layers found a packing over 0.1 eV lower for 3 of them, by up to 0.3 eV (16%). It moved their changes of work function, which depend strongly on the packing, by about 0.14 eV (12%) on average, and by up to 1.6 eV."], "members": [{"member": "R–COOH → RCOO* + H*", "note": "Protons moved as it relaxed. In each cell the molecules have given none to the face, where by the equation they give 2. The values are of the relaxed structure.", "rev-vdW-DF2": -1.82, "r²SCAN+rVV10": -1.88, "optB88-vdW": -1.83, "BEEF-vdW": -1.81}, {"member": "R–PO(OH)₂ → RPO₃H* + H*", "note": "Protons moved as it relaxed. In each cell the molecules have given none to the face, where by the equation they give 2. The values are of the relaxed structure.", "rev-vdW-DF2": -1.72, "r²SCAN+rVV10": -1.74, "optB88-vdW": -1.73, "BEEF-vdW": -1.72}, {"member": "R–SH → RS* + H*", "note": "Protons moved as it relaxed. In each cell the molecules have given none to the face, where by the equation they give 2. The values are of the relaxed structure.", "rev-vdW-DF2": -2.48, "r²SCAN+rVV10": -2.51, "optB88-vdW": -2.47, "BEEF-vdW": -2.44}], "agreement": {"margin": 0.3, "all methods": {"on_each_member's_sign": {"agree": 3, "disagree": 0}, "on_each_pair's_order": {"agree": 2, "disagree": 0, "too_close_to_tell": 1}}, "r²SCAN+rVV10 against rev-vdW-DF2": {"on_each_member's_sign": {"agree": 3, "disagree": 0}, "on_each_pair's_order": {"agree": 2, "disagree": 0, "too_close_to_tell": 1}, "mean_difference": -0.0367, "mean_absolute_difference_as_percent_of_the_mean_size": 1.8, "mean_absolute_difference_in_changes_between_members_as_percent_of_their_mean_size": 5.3}, "optB88-vdW against rev-vdW-DF2": {"on_each_member's_sign": {"agree": 3, "disagree": 0}, "on_each_pair's_order": {"agree": 2, "disagree": 0, "too_close_to_tell": 1}, "mean_difference": -0.00333, "mean_absolute_difference_as_percent_of_the_mean_size": 0.5, "mean_absolute_difference_in_changes_between_members_as_percent_of_their_mean_size": 2.6}, "BEEF-vdW against rev-vdW-DF2": {"on_each_member's_sign": {"agree": 3, "disagree": 0}, "on_each_pair's_order": {"agree": 2, "disagree": 0, "too_close_to_tell": 1}, "mean_difference": 0.0167, "mean_absolute_difference_as_percent_of_the_mean_size": 0.8, "mean_absolute_difference_in_changes_between_members_as_percent_of_their_mean_size": 5.3}}}]}